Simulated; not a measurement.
{"reaction": "TiBr4 + Ga(CH3)3 → Ti(CH3)Br3 + Ga(CH3)2Br", "what": "Exchange of ligands in the gas: Br on Ti changes places with CH3 on the Ga of Ga(CH3)3.", "about": "One reaction of two uncharged molecules in the gas. The first is a precursor for atomic layer or chemical vapour deposition, a fragment of one or the product of its earlier exchanges, and the other a co-reactant, etchant, by-product or radical that it may meet. Such reactions run where doses overlap, and are only analogues of those on a surface. The reaction was listed by rule, so the same pair may react faster in another way, and its molecules may never have been made. Each is taken as a monomer, though some, such as BH3 and many of Al's, dimerise. Formulas show which atoms are joined, and no multiple bonds.", "method": {"program": "PySCF 2.15.1, in Gaussian basis sets with density fitting. Elements beyond Kr have scalar-relativistic core potentials, and lighter ones no relativity.", "search": "The learned potential OrbMol-v2 searched each molecule's shapes, conformers and spins. It sought the path from random guesses with the bonds half made, and by drawing the free molecules together, and followed each saddle down on both sides. Isomers of one complex are taken to interconvert freely.", "structures": "The lowest few forms of each molecule and the lowest path's saddles were relaxed in ωB97X-D3(BJ), in def2-TZVP with def2-SVP on C and H. So were that path's intermediates, and the reactants' complex and the deepest one where the potential binds them by over 34 kJ/mol, in one whole spin. That functional also gave the harmonic vibrations (by finite differences), the dipoles, the Mayer bond orders and the Hirshfeld charges, whose free atoms are spherical, spin-restricted Hartree–Fock ones.", "energies": "Single points on those structures in def2-TZVPD, with no counterpoise correction. ωB97M-V is the main method, and each molecule has the spin that is lowest in it. Open shells are unrestricted, and so is a singlet saddle, pair's complex or molecule with a partly filled d shell, where ωB97X-D3(BJ) finds that lower. Those states were tested for stability only in that functional, from which the others start. The d⁰ molecules of Cr, Ru and Os were tested too, unless a doubt says otherwise, but are taken as open shells only where all four functionals prefer that by 8 kJ/mol or more, since exact exchange favours it. Other singlet molecules are restricted and untested. r²SCAN has no exact exchange, and usually puts barriers too low. Spin–orbit coupling is left out, but for the levels of free O, OH and halogen atoms, which are from separate first-order PBE0 runs in our DFT code.", "CCSD(T)": "On restricted Hartree–Fock orbitals with a frozen core, in def2-TZVPP, plus MP2's change on going to def2-QZVPP. It isn't extrapolated to a complete basis. Transition metals' outer s and p shells, and the d shells of Ga to Br and In to I, are correlated in these valence bases with no counterpoise correction, which overbinds their saddles and complexes (by up to 26 kJ/mol, or 39%, in a few tests in MP2).", "thermal_terms": "Ideal gases at 1 bar, of rigid rotors with unscaled harmonic vibrations, each in one conformer. The entropy of modes under about 100 cm⁻¹ is damped by Grimme's formula. All the methods share these terms.", "rates": "Transition-state theory from the free reactants over each saddle, with Eckart's tunnelling. That is in series with their meeting, as hard spheres 5 Å across, and with the products' parting, by detailed balance with such a meeting (or for a single product, with its falling apart at kT/h). They're forward rates, in the limit of high pressure, with any complex in a steady state. An error of 10 kJ/mol changes one eightfold at 300 °C. The shared entropies' error can be tenfold too, and isn't in the spread."}, "known_errors": ["Against measurements on small molecules, ωB97M-V missed three of our five marks. Its reaction enthalpies are off by 7 kJ/mol on average (8%) in 27 cases with no transition metal, which passed, and by 20 (24%) in 14 with one, which missed. Its 16 rates of abstraction are off threefold on average, which passed. Its 12 other rates are off twentyfold, and their changes between like cases by 106%, which missed. The worst are its only two of transition metals: Ti(NMe2)4 with NH3 is ten million times too slow, for no known reason, and Fe(CO)4 with H2, which changes spin, 20,000 times too fast. Its 20 activation energies are off by 7 kJ/mol (42%), which missed. In that order CCSD(T), which lacks that Ti case, is off by 6%, 16%, elevenfold, eightfold and 21%. Four more cases have no calculated rate. Nearly all the rates are of silanes and germanes, and none is of Mo, W, Ru, Rh or Ir, nor of an exchange between centres, a silylation, an addition to an oxo or a transfer of O.", "In 47 random cases with a rate, most of them small, a separate search from other random starts gave one over ten times higher in 1 (2%), by 300,000 times, and over ten times lower in 2.", "DFT refines only the potential's lowest saddle for a stage, unless that fails. "], "molecules": {"TiBr4": {"spin": "singlet", "reacting_bonds": ["Ti–Br 2.30 Å, order 1.24"], "dipole_D": 0.0, "symmetry_number": 12}, "Ga(CH3)3": {"spin": "singlet", "reacting_bonds": ["Ga–C 1.97 Å, order 1.03"], "charges_e": ["Ga +0.52"], "dipole_D": 0.0, "symmetry_number": 6}, "Ti(CH3)Br3": {"spin": "singlet", "reacting_bonds": ["Ti–C 2.01 Å, order 1.23"], "dipole_D": 1.67, "symmetry_number": 3}, "Ga(CH3)2Br": {"spin": "singlet", "reacting_bonds": ["Ga–Br 2.31 Å, order 1.02"], "charges_e": ["Ga +0.50"], "dipole_D": 2.99, "symmetry_number": 2}}, "reaction_enthalpy_at_298_K_kJ_mol": {"ωB97M-V": -11.4, "PW6B95-D3(BJ)": -0.8, "PBE0-D3(BJ)": -1.7, "r²SCAN-D4": 4.6, "CCSD(T)": 5.5, "range": "16.9 kJ/mol, of values near zero", "signs": "differ"}, "of_which_zero_point_kJ_mol": -0.4, "reaction_entropy_at_298_K_J_mol_K": 18.7, "ωB97M-V_reaction_free_energy_at_1_bar_kJ_mol": {"100 °C": -19.0, "200 °C": -21.8, "300 °C": -24.9, "400 °C": -28.1}, "paths": [{"whole_spin": "singlet", "tries": 128, "path": "The lowest found. A lower one may exist.", "stages": [{"saddle_between": "the reactants' complex and an intermediate with both the old and the new bonds, by descents on the potential, whose saddle is like this one", "imaginary_mode_cm-1": "20i", "enthalpy_over_the_free_reactants_at_298_K_kJ_mol": {"ωB97M-V": 5.4, "PW6B95-D3(BJ)": -11.1, "PBE0-D3(BJ)": -3.8, "r²SCAN-D4": 3.6, "range": "16.5 kJ/mol, of values near zero", "signs": "differ"}, "of_which_zero_point_kJ_mol": 8.9, "entropy_at_298_K_J_mol_K": -199.8, "parting": ["Ti–Br 2.56 Å, order 0.76", "Ga–C 2.01 Å, order 0.82"], "forming": ["Ti–C 2.66 Å, order 0.32", "Ga–Br 2.51 Å, order 0.42"], "other_bonds_between_the_two": ["Ti–Ga 2.69 Å, order 0.24", "Ti–C 2.58 Å, order 0.39"], "charge_on_the_first_reactants_atoms_e": -0.1, "structure_Å": "Ti 0.00 0.00 0.00; Br -1.03 2.11 -0.15; Br -1.04 -0.86 1.90; Br 1.93 -1.68 0.10; Br -1.20 -1.21 -1.59; Ga 2.58 0.73 -0.12; C 1.68 1.33 1.57; H 0.67 1.15 1.96; H 2.36 0.92 2.33; H 1.79 2.43 1.53; C 4.51 1.00 -0.27; H 4.74 2.07 -0.39; H 4.91 0.46 -1.14; H 5.02 0.64 0.63; C 1.53 0.99 -1.83; H 1.62 2.07 -2.01; H 2.18 0.43 -2.52; H 0.50 0.73 -2.15"}, {"saddle_between": "an intermediate with both the old and the new bonds and the products' complex, by descents in DFT", "imaginary_mode_cm-1": "29i", "enthalpy_over_the_free_reactants_at_298_K_kJ_mol": {"ωB97M-V": 3.3, "PW6B95-D3(BJ)": 3.6, "PBE0-D3(BJ)": 6.8, "r²SCAN-D4": 18.5, "range": "15.2 kJ/mol, 189% of their mean size", "signs": "agree"}, "of_which_zero_point_kJ_mol": 5.2, "entropy_at_298_K_J_mol_K": -176.9, "parting": ["Ti–Br 2.73 Å, order 0.49", "Ga–C 2.65 Å, order 0.14"], "forming": ["Ti–C 2.11 Å, order 1.06", "Ga–Br 2.39 Å, order 0.71"], "charge_on_the_first_reactants_atoms_e": -0.19, "structure_Å": "Ti 0.00 0.00 0.00; Br 0.07 1.86 1.41; Br -2.22 1.14 -1.11; Br -1.42 -1.81 0.50; Br 1.99 -1.07 0.66; Ga -1.48 0.06 -3.10; C 0.86 0.35 -1.89; H 1.75 0.91 -1.53; H 0.43 1.04 -2.64; H 1.24 -0.56 -2.37; C -1.53 -1.89 -3.08; H -0.66 -2.31 -2.55; H -2.43 -2.23 -2.56; H -1.53 -2.27 -4.11; C -1.41 1.36 -4.55; H -0.69 1.07 -5.33; H -2.41 1.42 -5.02; H -1.16 2.36 -4.18"}], "lowest_complexes_found": [{"what": "the products' complex", "enthalpy_over_the_free_reactants_at_298_K_kJ_mol": {"ωB97M-V": -56.5, "PW6B95-D3(BJ)": -50.4, "PBE0-D3(BJ)": -50.5, "r²SCAN-D4": -35.9, "range": "20.6 kJ/mol, 43% of their mean size", "signs": "agree"}, "entropy_at_298_K_J_mol_K": -151.7, "parting": ["Ti–Br 2.61 Å, order 0.64", "Ga–C 4.36 Å, order 0.00"], "forming": ["Ti–C 2.02 Å, order 1.24", "Ga–Br 2.48 Å, order 0.51"], "other_bonds_between_the_two": ["Br–Ga 2.51 Å, order 0.48"], "charge_on_the_first_reactants_atoms_e": -0.09}, {"what": "an intermediate with both the old and the new bonds", "enthalpy_over_the_free_reactants_at_298_K_kJ_mol": {"ωB97M-V": 6.0, "PW6B95-D3(BJ)": -8.8, "PBE0-D3(BJ)": -2.5, "r²SCAN-D4": 4.9, "range": "14.8 kJ/mol, of values near zero", "signs": "differ"}, "entropy_at_298_K_J_mol_K": -175.3, "parting": ["Ti–Br 2.55 Å, order 0.78", "Ga–C 2.07 Å, order 0.63"], "forming": ["Ti–C 2.43 Å, order 0.54", "Ga–Br 2.51 Å, order 0.41"], "other_bonds_between_the_two": ["Ti–Ga 2.74 Å, order 0.22", "Ti–C 2.94 Å, order 0.16"], "charge_on_the_first_reactants_atoms_e": -0.1}]}], "rates": {"°C": [100, 200, 300, 400], "log10_rate_constant_cm3_per_molecule_and_s": {"ωB97M-V": [-17.6, -17.1, -16.8, -16.5], "PW6B95-D3(BJ)": [-16.2, -15.9, -15.7, -15.6], "PBE0-D3(BJ)": [-16.7, -16.4, -16.2, -16.0], "r²SCAN-D4": [-18.3, -17.6, -17.1, -16.7], "range": [2.1, 1.7, 1.4, 1.1]}, "ωB97M-V_log10_chance_per_collision": [-7.9, -7.5, -7.3, -7.0], "ωB97M-V_limited_at_300_°C_by": "a saddle", "ωB97M-V_tunnelling_factor_at_the_highest_saddle": [1.0, 1.0, 1.0, 1.0]}, "run_times": ["search over shapes, conformers and spins, with the learned potential OrbMol-v2, 4 runs (5 to 13 atoms): 17 to 23 s each on 4 vCPUs (AMD EPYC, Intel Xeon).", "ωB97X-D3(BJ) relaxations and vibrations, and single points in four functionals, in PySCF, 3 runs (5 to 10 atoms): 171 to 639 s each on 8 vCPUs (AMD EPYC).", "ωB97X-D3(BJ) relaxations and vibrations, and single points in four functionals, in PySCF (13 atoms): 341 s on 4 vCPUs (Intel Xeon).", "search for a reaction's path, with the learned potential OrbMol-v2, 2 runs (18 atoms): 470 to 632 s each on 16 vCPUs (AMD EPYC).", "ωB97X-D3(BJ) saddle search and vibrations, and single points in four functionals, in PySCF, 2 runs (18 atoms): 5,168 to 9,635 s each on 16 vCPUs (AMD EPYC).", "ωB97X-D3(BJ) relaxation of a complex, its vibrations, and single points in four functionals, in PySCF, 2 runs (18 atoms): 6,503 to 6,642 s each on 16 vCPUs (AMD EPYC).", "CCSD(T) in a triple-zeta basis, and MP2 in that and a quadruple-zeta one, in PySCF, 3 runs (5 to 10 atoms): 255 to 1,422 s each on 16 vCPUs (AMD EPYC).", "CCSD(T) in a triple-zeta basis, and MP2 in that and a quadruple-zeta one, in PySCF (13 atoms): 567 s on 8 vCPUs (Intel Xeon)."]}